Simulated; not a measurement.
{"material": "P-6m2 WC(10-10) on Pbam Ca₂SnO₄(111)", "family": "metals on semiconductors and insulators", "design": {"substrate": "Ca2SnO4", "film": "WC", "fit": 1}, "method": "One abrupt interface between two stoichiometric slabs in vacuum, at 0 K, with the film strained to the substrate. Indices are on the axes of each space group's standard setting. Each crystal was relaxed beforehand in r²SCAN+rVV10 in VASP. The learned potential PET-MAD ranked its faces and endings, and with D3 chose the arrangement, and but for magnetic metals and some other magnets set the film's thinning and inner displacements and each slab's far face, which DFT holds as they are. r²SCAN+rVV10 in our DFT code (PAW, 480 eV, dipole correction) relaxed up to 6 Å on each side of the interface, and the same atoms of each slab alone, for up to three pairs of endings. The values are those of the pair with the highest work of separation less the cost of its two cuts, which is the potential's less what the bare slabs gain in DFT. Band edges are those of the unstrained bulk crystals in HSE06, plus any spin–orbit shift from r²SCAN in VASP, lined up by the atoms' potentials in each slab's middle, and followed to the interface along any field there.", "check_against_measurements": {"summary": "The barriers were compared with published measurements on 249 pairs, whatever face was measured and with a pair's two barriers related by its measured gap, and were 0.45 eV off for electrons and 0.53 for holes (root mean square), with the largest misses on wide gaps. Their differences between two substrates under one metal beat predicting none, though for electrons only narrowly without the gaps of over 5 eV, but those between two metals on one substrate didn't: they were 0.44 eV off against 0.38, though 70% of those measured at 0.2 eV or more had the right sign. The works were compared with those of 62 pairs, mostly from liquid drops on ceramics or glass and then raised by 28% (the median by which the solid metals' calculated surface energies exceed their liquids' measured surface tensions), and were 0.76 J/m² too high on average, most of all on nitrides, SiC and diamond, and their differences were worse than predicting none (1.04 against 0.54 J/m²). The dipole is unchecked. Where two metals' barriers were calculated to differ by 0.65 eV or more, the measured difference was typically a third of that, so a ranking of metals is the calculation's, and may not hold in real contacts. The 25 electron barriers that were calculated at 0.6 eV or less, with 1.5 eV or more for holes, were 0.5 eV too low on average. About a fifth of the library was added after this comparison: most of its magnets, ordered alloys and semimetals, every crystal of over 24 atoms, and those with Pr, Nd or a noble gas. Eleven electron barriers with those metals, seven of them Cr's, were then 0.77 eV off, or 0.43 without Cr on BN, which was 2.2 eV too low. Three more were stopped unfinished.", "properties": {"electron barrier": {"bar": "missed, with an error in a change of substrate of 0.63 eV, against a bar of 0.40 and 1.31 for predicting no change", "least_change_taken_as_resolved": "0.65 eV"}, "hole barrier": {"bar": "missed, with an error in a change of substrate of 0.80 eV, against a bar of 0.40 and 1.71 for predicting no change", "least_change_taken_as_resolved": "0.8 eV"}}, "failed": {"a barrier's change between two metals on one substrate": "an error of 0.44 eV, against a bar of 0.40 and 0.38 for predicting no change", "work of separation": "an error in a change of 1.04 J/m², against a bar of 0.45 and 0.54 for predicting no change"}}, "known_limit": "Against measurements of liquid metals on crystals with a gap, this method's works of separation did worse than predicting no change. They are those of ideal, clean faces, and can be many times the measured ones, above all on diamond, SiC and nitrides.", "warnings": ["Nothing tests how far the two crystals would react in time, or whether this interface could be grown. Other faces, endings or oxygen contents can give very different values."], "substrate": {"formula": "Ca2SnO4", "space_group": "Pbam", "lattice_lengths_A": [5.748, 9.68, 3.268], "face": "(111)", "cells_in_the_ending": 1, "outer_planes_before_relaxing": "CaO₃, CaO at 0.7 Å, Sn₂O at 1.0 Å, Ca at 1.2 Å", "on_the_relaxed_bare_face": "each element's outermost atom lies at a depth of 0.0 Å for O, 0.3 Å for Ca and 1.0 Å for Sn", "hse06_gap_eV": 4.47, "r2scan_rvv10_gap_without_spin_orbit_coupling_eV": 3.46, "spin_orbit_coupling_included": true, "bare_ionisation_energy_eV": 6.29, "bare_electron_affinity_eV": 1.81}, "film": {"formula": "WC", "space_group": "P-6m2", "lattice_lengths_A": [2.905, 2.905, 2.833], "face": "(10-10)", "cells_in_the_ending": 1, "outer_planes_before_relaxing": "C, W at 0.8 Å, C at 2.5 Å", "on_the_relaxed_bare_face": "each element's outermost atom lies at a depth of 0.0 Å for C and 0.6 Å for W", "note": "The lattice lengths are the unstrained crystal's, and the bare levels the strained film's.", "bare_work_function_eV": 5.43}, "fit": "8 cells of WC(10-10) on 1 of Ca₂SnO₄(111), with [2-42-3] along [10-1], in 66.7 Å² and 178 atoms; the film is strained by +2.4% and −1.0% in the plane and −0.3% along its normal", "values": {"electron_barrier_eV": 1.3, "hole_barrier_eV": 3.17, "work_of_separation_J_per_m2": 1.3, "shortest_distance_across_A": 1.43, "interface_dipole_eV": 2.32}, "standard_errors": {}, "definitions": {"electron_barrier_eV": "The substrate's conduction edge less the Fermi level.", "hole_barrier_eV": "The Fermi level less the substrate's valence edge.", "work_of_separation_J_per_m2": "The energy to part the interface into two relaxed slabs, with the film still strained.", "shortest_distance_across_A": "The shortest distance between an atom of the substrate and one of the film.", "interface_dipole_eV": "How far joining raises the film's levels against the substrate's, from where a common vacuum level puts them."}, "search": ["the learned potential PET-MAD, with D3's dispersion, relaxed 32 placings, and has a work of separation of 1.10 J/m² for this one", "Ca₂SnO₄ ends, before relaxing and in one cell of its face, in CaO₃, CaO at 0.7 Å, Sn₂O at 1.0 Å, Ca at 1.2 Å", "WC ends, before relaxing and in one cell of its face, in C, W at 0.8 Å, C at 2.5 Å"], "other_endings": [], "bonding": "shortest distance across 1.43 Å (C–O, the film's atom first); contacts within 1.17 times their covalent radii and 0.7 Å of both atoms' shortest: C–O 3.0 per nm² at 1.43 Å, C–Ca 4.5 per nm² at 2.61–2.66 Å, W–Ca 4.5 per nm² at 3.10–3.48 Å, W–Sn 1.5 per nm² at 3.27 Å", "structure": {"cell_A": [[6.612, 0.0, 0.0], [1.615, 10.089, 0.0], [0.0, 0.0, 44.8]], "symbols": "O O Ca O Ca O Sn Sn O Ca O Ca O O O O Ca O Ca O Sn Sn O Ca O Ca O O O O Ca O Ca O Sn Sn O Ca O Ca O O O O Ca O Ca O Sn Sn O Ca O Ca O O O O Ca O Ca O Sn Sn O Ca O Ca O O O O Ca O Ca O Sn Sn O Ca O Ca O O O O Ca O Ca O Sn Sn O Ca O Ca O O W C W C W C W C W C W C W C W C W C W C W C W C W C W C W C W C W C W C W C W C W C W C W C W C W C W C W C W C W C W C W C W C W C W C W C W C W C W C W C W C", "substrate_atoms": 98, "positions_from_the_learned_potential_A": [[7.23, 8.72, 7.15], [1.83, 0.02, 7.46], [6.73, 3.78, 7.4], [5.85, 5.8, 7.58], [5.01, 8.51, 7.59], [4.54, 3.34, 7.77], [4.02, 5.23, 8.23], [6.55, 0.04, 8.13], [3.27, 7.06, 8.18], [2.81, 1.87, 8.29], [2.01, 4.48, 8.54], [7.61, 6.91, 8.52], [4.55, 0.5, 8.98], [0.41, 1.94, 8.75], [5.71, 7.8, 9.8], [1.76, 9.22, 9.99], [5.21, 2.7, 10.05], [4.23, 4.99, 10.26], [3.45, 7.73, 10.43], [2.92, 2.48, 10.55], [2.24, 4.38, 10.73], [6.37, 9.46, 10.74], [1.61, 6.29, 10.82], [1.11, 1.11, 11.03], [6.94, 3.71, 11.32], [5.97, 6.06, 11.38], [4.44, 9.7, 11.63], [5.46, 1.05, 11.66], [4.09, 6.96, 12.54], [6.71, 8.41, 12.57], [3.61, 1.97, 12.76], [2.6, 4.27, 12.83], [1.81, 6.9, 13.14], [1.34, 1.7, 13.29], [0.66, 3.6, 13.44], [4.77, 8.64, 13.44], [6.58, 5.5, 13.6], [6.11, 0.3, 13.75], [5.33, 2.93, 14.05], [4.31, 5.23, 14.13], [2.83, 8.88, 14.32], [3.84, 0.24, 14.34], [2.47, 6.16, 15.27], [5.1, 7.61, 15.29], [2.0, 1.17, 15.48], [0.98, 3.47, 15.56], [6.81, 6.1, 15.86], [6.34, 0.9, 16.02], [5.65, 2.8, 16.17], [3.15, 7.84, 16.17], [4.97, 4.7, 16.32], [6.11, 9.59, 16.47], [3.71, 2.13, 16.78], [2.7, 4.43, 16.86], [7.82, 8.08, 17.05], [3.84, 9.53, 17.07], [7.47, 5.36, 18.0], [3.48, 6.81, 18.02], [0.38, 0.37, 18.21], [5.98, 2.67, 18.28], [5.2, 5.3, 18.59], [4.72, 0.1, 18.74], [4.04, 2.0, 18.9], [1.54, 7.04, 18.9], [3.35, 3.9, 19.05], [4.5, 8.79, 19.2], [2.1, 1.33, 19.51], [1.08, 3.63, 19.58], [6.21, 7.28, 19.77], [2.22, 8.73, 19.79], [5.83, 4.58, 20.74], [1.88, 5.98, 20.74], [6.96, 9.63, 20.94], [4.36, 1.89, 21.01], [3.56, 4.48, 21.39], [4.71, 9.38, 21.46], [2.44, 1.22, 21.58], [6.54, 6.22, 21.64], [1.75, 3.14, 21.8], [2.89, 7.91, 21.85], [0.48, 0.6, 22.0], [6.1, 2.83, 22.23], [4.62, 6.43, 22.68], [7.23, 7.88, 22.49], [4.19, 3.72, 23.56], [6.91, 5.22, 23.53], [5.26, 8.8, 23.68], [2.66, 1.1, 23.7], [1.85, 3.65, 24.25], [3.06, 8.64, 24.0], [0.71, 0.38, 24.05], [5.02, 5.32, 24.47], [6.7, 2.25, 24.34], [1.34, 7.4, 24.64], [7.08, 9.82, 24.42], [4.55, 1.75, 24.84], [2.94, 5.73, 25.35], [5.69, 7.19, 25.4], [3.72, 7.66, 37.65], [4.44, 9.55, 36.94], [5.07, 8.3, 35.23], [3.1, 8.92, 34.39], [3.73, 7.66, 32.71], [4.45, 9.55, 31.88], [5.07, 8.28, 30.2], [3.11, 8.91, 29.4], [3.7, 7.71, 27.67], [4.46, 9.56, 27.12], [6.4, 8.92, 37.65], [5.5, 0.73, 36.94], [7.75, 9.56, 35.23], [4.17, 0.1, 34.39], [6.41, 8.93, 32.71], [5.51, 0.73, 31.88], [7.75, 9.55, 30.21], [4.17, 0.09, 29.42], [6.42, 8.95, 27.7], [5.5, 0.74, 27.17], [0.86, 0.1, 37.65], [1.57, 1.99, 36.94], [2.2, 0.73, 35.23], [0.24, 1.36, 34.39], [0.86, 0.1, 32.71], [1.58, 1.99, 31.88], [2.2, 0.73, 30.22], [0.24, 1.36, 29.41], [0.87, 0.11, 27.7], [1.59, 1.99, 27.11], [3.54, 1.36, 37.65], [4.25, 3.25, 36.94], [4.88, 1.99, 35.23], [2.92, 2.62, 34.39], [3.54, 1.36, 32.71], [4.26, 3.25, 31.88], [4.89, 1.99, 30.22], [2.92, 2.63, 29.41], [3.54, 1.35, 27.74], [4.24, 3.24, 27.02], [6.22, 2.62, 37.65], [6.94, 4.51, 36.94], [0.95, 3.25, 35.23], [5.6, 3.88, 34.39], [6.22, 2.62, 32.71], [6.94, 4.51, 31.88], [0.96, 3.26, 30.21], [5.6, 3.89, 29.37], [6.22, 2.63, 27.69], [6.95, 4.52, 27.03], [2.29, 3.88, 37.65], [3.01, 5.77, 36.94], [3.63, 4.51, 35.23], [1.67, 5.14, 34.39], [2.29, 3.88, 32.71], [3.01, 5.77, 31.88], [3.64, 4.52, 30.19], [1.68, 5.14, 29.37], [2.29, 3.85, 27.67], [3.02, 5.76, 26.75], [4.97, 5.14, 37.65], [5.69, 7.03, 36.94], [6.32, 5.77, 35.23], [4.35, 6.4, 34.39], [4.98, 5.14, 32.71], [5.69, 7.03, 31.88], [6.31, 5.77, 30.19], [4.36, 6.39, 29.32], [5.0, 5.11, 27.6], [5.69, 7.06, 26.8], [1.04, 6.4, 37.65], [1.76, 8.29, 36.94], [2.38, 7.03, 35.23], [7.03, 7.66, 34.39], [1.04, 6.4, 32.71], [1.76, 8.29, 31.88], [2.39, 7.03, 30.19], [7.02, 7.65, 29.38], [1.05, 6.4, 27.69], [1.76, 8.28, 27.1]], "relaxed_positions_A": [[7.23, 8.72, 7.15], [1.83, 0.02, 7.46], [6.73, 3.78, 7.4], [5.85, 5.8, 7.58], [5.01, 8.51, 7.59], [4.54, 3.34, 7.77], [4.02, 5.23, 8.23], [6.55, 0.04, 8.13], [3.27, 7.06, 8.18], [2.81, 1.87, 8.29], [2.01, 4.48, 8.54], [7.61, 6.91, 8.52], [4.55, 0.5, 8.98], [0.41, 1.94, 8.75], [5.71, 7.8, 9.8], [1.76, 9.22, 9.99], [5.21, 2.7, 10.05], [4.23, 4.99, 10.26], [3.45, 7.73, 10.43], [2.92, 2.48, 10.55], [2.24, 4.38, 10.73], [6.37, 9.46, 10.74], [1.61, 6.29, 10.82], [1.11, 1.11, 11.03], [6.94, 3.71, 11.32], [5.97, 6.06, 11.38], [4.44, 9.7, 11.63], [5.46, 1.05, 11.66], [4.09, 6.96, 12.54], [6.71, 8.41, 12.57], [3.61, 1.97, 12.76], [2.6, 4.27, 12.83], [1.81, 6.9, 13.14], [1.34, 1.7, 13.29], [0.66, 3.6, 13.44], [4.77, 8.64, 13.44], [6.58, 5.5, 13.6], [6.11, 0.3, 13.75], [5.33, 2.93, 14.05], [4.31, 5.23, 14.13], [2.83, 8.88, 14.32], [3.84, 0.24, 14.34], [2.47, 6.16, 15.27], [5.1, 7.61, 15.29], [2.0, 1.17, 15.48], [0.98, 3.47, 15.56], [6.81, 6.1, 15.86], [6.34, 0.9, 16.02], [5.65, 2.8, 16.17], [3.15, 7.84, 16.17], [4.97, 4.7, 16.32], [6.11, 9.59, 16.47], [3.71, 2.13, 16.78], [2.7, 4.43, 16.86], [7.82, 8.08, 17.05], [3.84, 9.53, 17.07], [7.47, 5.36, 18.0], [3.48, 6.81, 18.02], [0.38, 0.37, 18.21], [5.98, 2.67, 18.28], [5.2, 5.3, 18.59], [4.72, 0.1, 18.74], [4.04, 2.0, 18.9], [1.54, 7.04, 18.9], [3.35, 3.9, 19.05], [4.5, 8.79, 19.2], [2.1, 1.33, 19.51], [1.08, 3.63, 19.58], [6.21, 7.28, 19.77], [2.22, 8.73, 19.79], [5.82, 4.58, 20.73], [1.88, 5.98, 20.73], [6.96, 9.63, 20.96], [4.35, 1.9, 21.01], [3.55, 4.47, 21.37], [4.71, 9.38, 21.47], [2.43, 1.22, 21.59], [6.55, 6.23, 21.63], [1.74, 3.13, 21.8], [2.9, 7.94, 21.86], [0.48, 0.59, 22.02], [6.09, 2.84, 22.23], [4.62, 6.45, 22.66], [7.22, 7.87, 22.5], [4.18, 3.73, 23.56], [6.9, 5.2, 23.49], [5.26, 8.79, 23.73], [2.66, 1.12, 23.7], [1.85, 3.62, 24.26], [3.06, 8.64, 24.01], [0.7, 0.39, 24.08], [5.02, 5.34, 24.41], [6.68, 2.27, 24.34], [1.36, 7.38, 24.63], [7.08, 9.81, 24.44], [4.55, 1.76, 24.85], [3.03, 5.73, 25.38], [5.71, 7.09, 25.43], [3.73, 7.66, 37.66], [4.45, 9.55, 36.95], [5.07, 8.29, 35.25], [3.11, 8.92, 34.4], [3.73, 7.66, 32.73], [4.45, 9.55, 31.89], [5.07, 8.28, 30.22], [3.11, 8.92, 29.39], [3.71, 7.69, 27.7], [4.47, 9.55, 27.07], [6.41, 8.92, 37.66], [5.51, 0.72, 36.95], [7.76, 9.55, 35.25], [4.18, 0.09, 34.4], [6.42, 8.92, 32.73], [5.52, 0.72, 31.89], [7.76, 9.55, 30.22], [4.18, 0.09, 29.41], [6.41, 8.94, 27.71], [5.51, 0.75, 27.12], [0.87, 0.09, 37.66], [1.58, 1.98, 36.95], [2.21, 0.72, 35.25], [0.25, 1.35, 34.4], [0.87, 0.09, 32.73], [1.59, 1.98, 31.89], [2.21, 0.72, 30.23], [0.25, 1.36, 29.4], [0.86, 0.09, 27.71], [1.59, 1.98, 27.06], [3.55, 1.35, 37.66], [4.26, 3.24, 36.95], [4.89, 1.98, 35.25], [2.93, 2.61, 34.4], [3.55, 1.35, 32.73], [4.27, 3.24, 31.89], [4.9, 1.99, 30.23], [2.93, 2.62, 29.41], [3.54, 1.34, 27.75], [4.24, 3.26, 27.02], [6.23, 2.61, 37.66], [6.94, 4.5, 36.95], [0.96, 3.25, 35.25], [5.61, 3.88, 34.4], [6.23, 2.62, 32.73], [6.95, 4.51, 31.89], [0.97, 3.25, 30.22], [5.61, 3.88, 29.38], [6.25, 2.6, 27.7], [6.96, 4.54, 26.99], [2.3, 3.87, 37.66], [3.01, 5.76, 36.95], [3.64, 4.51, 35.25], [1.68, 5.14, 34.4], [2.3, 3.88, 32.73], [3.02, 5.77, 31.89], [3.65, 4.51, 30.21], [1.69, 5.14, 29.38], [2.29, 3.85, 27.71], [3.04, 5.75, 26.82], [4.98, 5.13, 37.66], [5.7, 7.03, 36.95], [6.32, 5.77, 35.25], [4.36, 6.4, 34.4], [4.98, 5.14, 32.73], [5.7, 7.03, 31.89], [6.33, 5.77, 30.21], [4.36, 6.4, 29.35], [5.0, 5.1, 27.67], [5.69, 7.03, 26.86], [1.05, 6.4, 37.66], [1.76, 8.29, 36.95], [2.39, 7.03, 35.25], [7.04, 7.66, 34.4], [1.05, 6.4, 32.73], [1.77, 8.29, 31.89], [2.4, 7.03, 30.21], [7.03, 7.66, 29.38], [1.06, 6.39, 27.72], [1.77, 8.26, 27.05]], "largest_force_eV_per_A": 0.052}, "run_times": ["structure search with the learned potential PET-MAD and D3 (178 atoms): 243 s on 16 vCPUs (Intel Xeon).", "r²SCAN+rVV10 potentials and edges of a bulk crystal in our DFT code (14 atoms): 17 s on 16 vCPUs (Intel Xeon).", "HSE06 band edges of a bulk crystal in our DFT code (14 atoms): 13 s on 16 vCPUs (AMD EPYC).", "r²SCAN+rVV10 relaxation of a slab in our DFT code, 3 runs (80 to 178 atoms): 113 to 860 s each on 16 vCPUs (AMD EPYC, Intel Xeon).", "r²SCAN+rVV10 single point of a slab in our DFT code (178 atoms): 314 s on 60 vCPUs (Intel Xeon).", "r²SCAN+rVV10 single point of a slab in our DFT code, 2 runs (80 to 98 atoms): 76 to 107 s each on 16 vCPUs (AMD EPYC)."]}